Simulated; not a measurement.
{"series": "Reactions at a model of an imide bridge (silicon nitride, as SiH3NHSiH3), at its H–N(SiH3)2: addition", "what_changes": "the molecule", "about": "These values are gathered from the members' own records, and the series may have further members that aren't given here. A pair of members is compared in the methods that have both. The methods disagree on it if two put it in opposite orders, each by more than any stated margin, and it's otherwise too close to tell if one is within that margin. Signs are counted likewise. A percentage is null where the mean size is within the margin. Agreement between methods doesn't show that they're right.", "quantities": [{"quantity": "the reaction's enthalpy at 298 K, in kJ/mol", "methods_and_checks": ["Single points in def2-TZVPD in PySCF, on ωB97X-D3(BJ) structures (or in a few cases ωB97X-V's) that the learned potential OrbMol-v2 proposed, with harmonic thermal terms. Each is one reaction of free molecules in the gas, which was listed by rule, and the pair may react faster in another way. Against measurements on small molecules, ωB97M-V missed three of our five marks. Its reaction enthalpies are off by 7 kJ/mol on average (8%) in 27 cases with no transition metal, which passed, and by 20 (24%) in 14 with one, which missed. Its 16 rates of abstraction are off threefold on average, which passed. Its 12 other rates are off twentyfold, and their changes between like cases by 106%, which missed. The worst are its only two of transition metals: Ti(NMe2)4 with NH3 is ten million times too slow, for no known reason, and Fe(CO)4 with H2, which changes spin, 20,000 times too fast. Its 20 activation energies are off by 7 kJ/mol (42%), which missed. In that order CCSD(T), which lacks that Ti case, is off by 6%, 16%, elevenfold, eightfold and 21%. Four more cases have no calculated rate. Nearly all the rates are of silanes and germanes, and none is of Mo, W, Ru, Rh or Ir, nor of an exchange between centres, a silylation, an addition to an oxo or a transfer of O. The second reactant is a small molecule that stands for one site of a surface, and its other groups only cap the bonds that would go on into the solid. It's free in the gas, so it lacks the solid's stiffness, crowding and neighbouring sites, and a cap that bends round and binds can set a value or a trend. Each molecule is taken as a monomer, though some dimerise, as many of Al's do. No site's model was checked against a measurement on a surface. So a small difference between two sites may be chance."], "members": [{"member": "MoO2(acac)2 + SiH3NHSiH3 → MoO(N(SiH3)2)(acac)2(OH) (acac is acetylacetonate, C5H7O2)", "note": "Its own record has doubts.", "ωB97M-V": 34.8, "PW6B95-D3(BJ)": 31.0, "PBE0-D3(BJ)": 27.6, "r²SCAN-D4": 22.4}, {"member": "MoO2Br2 + SiH3NHSiH3 → MoO(N(SiH3)2)(OH)Br2", "ωB97M-V": 9.4, "PW6B95-D3(BJ)": 3.7, "PBE0-D3(BJ)": 1.0, "r²SCAN-D4": 5.4}, {"member": "MoOF4 + SiH3NHSiH3 → Mo(N(SiH3)2)(OH)F4", "ωB97M-V": 59.9, "PW6B95-D3(BJ)": 49.4, "PBE0-D3(BJ)": 52.8, "r²SCAN-D4": 37.3}, {"member": "RuO4 + SiH3NHSiH3 → RuO3(N(SiH3)2)(OH)", "note": "Its own record has doubts.", "ωB97M-V": 111.2, "PW6B95-D3(BJ)": 97.5, "PBE0-D3(BJ)": 100.3, "r²SCAN-D4": 89.7}], "agreement": {"margin": 4.0, "all methods": {"on_each_member's_sign": {"agree": 3, "disagree": 0, "too_close_to_tell": 1}, "on_each_pair's_order": {"agree": 6, "disagree": 0}}, "PW6B95-D3(BJ) against ωB97M-V": {"on_each_member's_sign": {"agree": 3, "disagree": 0, "too_close_to_tell": 1}, "on_each_pair's_order": {"agree": 6, "disagree": 0}, "mean_difference": -8.43, "mean_absolute_difference_as_percent_of_the_mean_size": 15.7, "mean_absolute_difference_in_changes_between_members_as_percent_of_their_mean_size": 10.4}, "PBE0-D3(BJ) against ωB97M-V": {"on_each_member's_sign": {"agree": 3, "disagree": 0, "too_close_to_tell": 1}, "on_each_pair's_order": {"agree": 6, "disagree": 0}, "mean_difference": -8.4, "mean_absolute_difference_as_percent_of_the_mean_size": 15.6, "mean_absolute_difference_in_changes_between_members_as_percent_of_their_mean_size": 3.8}, "r²SCAN-D4 against ωB97M-V": {"on_each_member's_sign": {"agree": 4, "disagree": 0}, "on_each_pair's_order": {"agree": 6, "disagree": 0}, "mean_difference": -15.1, "mean_absolute_difference_as_percent_of_the_mean_size": 28.1, "mean_absolute_difference_in_changes_between_members_as_percent_of_their_mean_size": 19.6}}}, {"quantity": "the enthalpy of the fastest path's highest saddle over the free reactants at 298 K, in kJ/mol", "methods_and_checks": ["Single points in def2-TZVPD in PySCF, on ωB97X-D3(BJ) structures (or in a few cases ωB97X-V's) that the learned potential OrbMol-v2 proposed, with harmonic thermal terms. Each is one reaction of free molecules in the gas, which was listed by rule, and the pair may react faster in another way. Against measurements on small molecules, ωB97M-V missed three of our five marks. Its reaction enthalpies are off by 7 kJ/mol on average (8%) in 27 cases with no transition metal, which passed, and by 20 (24%) in 14 with one, which missed. Its 16 rates of abstraction are off threefold on average, which passed. Its 12 other rates are off twentyfold, and their changes between like cases by 106%, which missed. The worst are its only two of transition metals: Ti(NMe2)4 with NH3 is ten million times too slow, for no known reason, and Fe(CO)4 with H2, which changes spin, 20,000 times too fast. Its 20 activation energies are off by 7 kJ/mol (42%), which missed. In that order CCSD(T), which lacks that Ti case, is off by 6%, 16%, elevenfold, eightfold and 21%. Four more cases have no calculated rate. Nearly all the rates are of silanes and germanes, and none is of Mo, W, Ru, Rh or Ir, nor of an exchange between centres, a silylation, an addition to an oxo or a transfer of O. The second reactant is a small molecule that stands for one site of a surface, and its other groups only cap the bonds that would go on into the solid. It's free in the gas, so it lacks the solid's stiffness, crowding and neighbouring sites, and a cap that bends round and binds can set a value or a trend. Each molecule is taken as a monomer, though some dimerise, as many of Al's do. No site's model was checked against a measurement on a surface. So a small difference between two sites may be chance."], "members": [{"member": "MoO2(acac)2 + SiH3NHSiH3 → MoO(N(SiH3)2)(acac)2(OH) (acac is acetylacetonate, C5H7O2)", "note": "Its own record has doubts.", "ωB97M-V": 121.5, "PW6B95-D3(BJ)": 116.9, "PBE0-D3(BJ)": 112.9, "r²SCAN-D4": 96.4}, {"member": "MoO2Br2 + SiH3NHSiH3 → MoO(N(SiH3)2)(OH)Br2", "ωB97M-V": 102.0, "PW6B95-D3(BJ)": 93.0, "PBE0-D3(BJ)": 84.5, "r²SCAN-D4": 85.1}, {"member": "MoOF4 + SiH3NHSiH3 → Mo(N(SiH3)2)(OH)F4", "ωB97M-V": 148.5, "PW6B95-D3(BJ)": 142.3, "PBE0-D3(BJ)": 137.2, "r²SCAN-D4": 121.2}, {"member": "RuO4 + SiH3NHSiH3 → RuO3(N(SiH3)2)(OH)", "note": "Its own record has doubts.", "ωB97M-V": 135.2, "PW6B95-D3(BJ)": 125.4, "PBE0-D3(BJ)": 118.8, "r²SCAN-D4": 104.6}], "agreement": {"margin": 4.0, "all methods": {"on_each_member's_sign": {"agree": 4, "disagree": 0}, "on_each_pair's_order": {"agree": 6, "disagree": 0}}, "PW6B95-D3(BJ) against ωB97M-V": {"on_each_member's_sign": {"agree": 4, "disagree": 0}, "on_each_pair's_order": {"agree": 6, "disagree": 0}, "mean_difference": -7.4, "mean_absolute_difference_as_percent_of_the_mean_size": 5.8, "mean_absolute_difference_in_changes_between_members_as_percent_of_their_mean_size": 12.0}, "PBE0-D3(BJ) against ωB97M-V": {"on_each_member's_sign": {"agree": 4, "disagree": 0}, "on_each_pair's_order": {"agree": 6, "disagree": 0}, "mean_difference": -13.4, "mean_absolute_difference_as_percent_of_the_mean_size": 10.6, "mean_absolute_difference_in_changes_between_members_as_percent_of_their_mean_size": 20.8}, "r²SCAN-D4 against ωB97M-V": {"on_each_member's_sign": {"agree": 4, "disagree": 0}, "on_each_pair's_order": {"agree": 6, "disagree": 0}, "mean_difference": -25.0, "mean_absolute_difference_as_percent_of_the_mean_size": 19.7, "mean_absolute_difference_in_changes_between_members_as_percent_of_their_mean_size": 28.3}}}]}